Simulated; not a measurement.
{"title": "O dissolved in Pd, between its sites and at its vacancies", "series": ["Light impurities in Pd, at vacancies", "Light impurities in Pd, between the sites", "O in elemental metals, at vacancies", "O in elemental metals, between the sites"], "method": "Plane-wave PAW DFT in VASP 6.6.1, in a neutral periodic cell of the ideal crystal, of fixed size, with no spin–orbit coupling. The supercells have no spin, though PBEsol tested the guest's main structures for a moment. The learned potentials PET-OMat-S 1.0 and PET-MAD-S 1.6 proposed structures and shaped the optimiser's steps, and give none of the values. r²SCAN relaxed them with quicker settings: a coarse 2×2×2 k-mesh, a smearing of 0.2 eV, a cutoff of 400 eV, and softer PAW datasets, some with fewer semicore shells. Those also gave the guest's force constants, by central differences with the host held still. Its final energies are single points at 500 eV, with the recommended or harder datasets, on a 5×5×5 mesh in the coarse mesh's density (Harris's energy), extrapolated from a smearing of 0.1 eV to none. For those each structure was given any symmetry that it had within 0.1 Å, and stretched to those datasets' lattice, which was relaxed at 800 eV. r²SCAN+rVV10, PBEsol and RPBE gave single points at those structures on the coarse mesh, stretched to each one's own lattice (for r²SCAN+rVV10 only to first order, by the pressure), and take r²SCAN's correction for the mesh and its force constants. Each relaxed its own gases and elements.", "search": "Each potential relaxed the guest from starts all over the crystal and within 2.8 Å of each vacancy, and shook the lowest forms. r²SCAN screened the unlike low ones by single points, and relaxed the likeliest. A lower form can be missed, and the guest meets no other defect or guest. Twenty random cases were searched again, harder and from another seed but with the same potentials. They gave no lower interstitial, and one trap that was 0.04 eV lower. ", "definitions": "A solution energy is that of putting one guest atom in the crystal, in the lowest form found, and is positive where that costs energy. It's static unless it has the zero-point energies, of the guest and the gas alone. At a vacancy the guest may take the empty site or lie beside it, and the removed atom joins the host. A binding energy is that gained when an interstitial guest meets a vacancy that is already there. A solubility is the guests per host atom in equilibrium with 1 bar of each named gas, for an ideal gas and guests that don't meet. Above about −2 it only says how far the guest's activity must fall for the solution to be dilute, and any compound that the guest forms with the host would cap it. Values at a temperature count the guest's own harmonic vibrations and its equivalent places, but not the host's vibrations, expansion, melting or changes of phase, which can be worth a decade or two. A relaxation volume is the defect's swelling of the crystal at a fixed shape: the rise in the cell's pressure times its volume, over the bulk modulus for an even scaling of the perfect crystal. A free crystal's can differ much where the crystal is anisotropic or its atoms shift under pressure, and a small one even in sign. The strain energy is roughly what the even swelling would release, and hasn't been taken off.", "known_errors": "The main method was set against measurements of B, C, N or O in metals, few of which are the metals of chips: 4 heats of solution were off by 35% on average (0.32 eV, at worst 0.76, and 1 too high), and their changes between hosts by 29%, with the right sign in 3 of the 3 large ones; 3 heats of solution under −2 eV were off by 3% on average (0.18 eV, at worst 0.25, and 2 too high), and their changes between hosts by 15%, with the right sign in 2 of the 2 large ones; 3 solubilities were off by 1.6 decades on average (at worst 1.6, and 1 too high). That missed our marks for the heats of solution. Any other quantity here is unchecked. In tests, a still finer mesh moved solution and binding energies by up to 0.07 eV (6%) in eight cases, harder datasets at 600 eV by up to 0.04 eV (1%) in six, and a self-consistent density moved five solution energies by up to 0.03 eV (1%). Seventeen metals' vacancies were within 3% of a second program's. The fine mesh's own correction can be 0.6 eV (20 to 60%), so the other methods, which borrow it, aren't wholly independent. The cell's size wasn't tested. Relaxation volumes come from the coarse mesh, and were up to 12% off for five interstitials, and probably about 20% for copper's vacancy, though one doubtful test gave 50%.", "doubts": ["With spin, r²SCAN makes this crystal ferromagnetic, though PBEsol doesn't. These runs leave that out."], "host": {"name": "Pd", "structure": "face-centred cubic", "space_group": "Fm-3m (225)", "r²SCAN lattice constants, Å": [3.915, 3.915, 3.915], "r²SCAN bulk modulus, under a uniform stretch with no relaxation, GPa": 184, "supercell": "108 sites, about 12 Å or more from their images"}, "forms": {"as an interstitial": {"solution energy, eV": {"from O₂ gas": {"static": {"r²SCAN": 0.53, "r²SCAN+rVV10": 0.49, "PBEsol": 0.83, "RPBE": 0.95}, "with zero-point energies": {"r²SCAN": 0.57, "r²SCAN+rVV10": 0.54, "PBEsol": 0.87, "RPBE": 0.99}}, "from H₂O, leaving H₂": {"static": {"r²SCAN": 3.02, "r²SCAN+rVV10": 2.98, "PBEsol": 3.46, "RPBE": 3.31}, "with zero-point energies": {"r²SCAN": 2.81, "r²SCAN+rVV10": 2.77, "PBEsol": 3.26, "RPBE": 3.11}}}, "agreement": "r²SCAN, r²SCAN+rVV10, PBEsol and RPBE put the static solution energy from O₂ gas from 0.49 to 0.95 eV, a spread of 87% of r²SCAN's value.", "log₁₀ of the solubility in this form": {"under O₂": {"100 °C": {"r²SCAN": -12.0, "r²SCAN+rVV10": -11.5, "PBEsol": -16.0, "RPBE": -17.7}, "400 °C": {"r²SCAN": -8.7, "r²SCAN+rVV10": -8.4, "PBEsol": -10.9, "RPBE": -11.8}, "800 °C": {"r²SCAN": -7.1, "r²SCAN+rVV10": -6.9, "PBEsol": -8.5, "RPBE": -9.0}}, "under H₂O and H₂": {"100 °C": {"r²SCAN": -40.3, "r²SCAN+rVV10": -39.8, "PBEsol": -46.4, "RPBE": -44.4}, "400 °C": {"r²SCAN": -23.2, "r²SCAN+rVV10": -22.9, "PBEsol": -26.6, "RPBE": -25.5}, "800 °C": {"r²SCAN": -15.1, "r²SCAN+rVV10": -14.9, "PBEsol": -17.2, "RPBE": -16.6}}}, "r²SCAN's lowest form": {"form": "The guest lies 1.69 Å from the nearest site, which is one of Pd.", "guest's nearest atoms' distances, Å": {"Pd": [1.95, 1.95, 1.95, 1.95]}, "guest's Bader charge, e": -0.74, "guest's Bader volume, Å³": 7.8, "quanta of the guest's vibrations, meV": [63, 63, 63], "relaxation volume, Å³": 12.9, "strain energy of the fixed cell, eV": 0.06, "atoms around the guest (x y z from it, Å)": "Pd 1.12 1.12 1.12; Pd -1.12 -1.12 1.12; Pd 1.12 -1.12 -1.12; Pd -1.12 1.12 -1.12; Pd 0.98 0.98 -2.95; Pd -0.98 -0.98 -2.95; Pd 0.98 -0.98 2.95; Pd -0.98 0.98 2.95; Pd -2.95 0.98 0.98; Pd 2.95 -0.98 0.98; Pd 0.98 -2.95 0.98; Pd -0.98 2.95 0.98; Pd -2.95 -0.98 -0.98; Pd 2.95 0.98 -0.98; Pd 0.98 2.95 -0.98; Pd -0.98 -2.95 -0.98"}}, "at a vacancy": {"lone vacancy's formation energy, eV": {"r²SCAN": 1.2, "r²SCAN+rVV10": 1.35, "PBEsol": 1.44, "RPBE": 1.02}, "solution energy, with the making of the vacancy, eV": {"from O₂ gas": {"static": {"r²SCAN": 0.96, "r²SCAN+rVV10": 0.99, "PBEsol": 1.2, "RPBE": 1.21}, "with zero-point energies": {"r²SCAN": 0.99, "r²SCAN+rVV10": 1.01, "PBEsol": 1.23, "RPBE": 1.23}}, "from H₂O, leaving H₂": {"static": {"r²SCAN": 3.45, "r²SCAN+rVV10": 3.48, "PBEsol": 3.84, "RPBE": 3.57}, "with zero-point energies": {"r²SCAN": 3.22, "r²SCAN+rVV10": 3.25, "PBEsol": 3.62, "RPBE": 3.35}}}, "binding energy, eV": {"static": {"r²SCAN": 0.76, "r²SCAN+rVV10": 0.85, "PBEsol": 1.06, "RPBE": 0.76}, "with zero-point energies": {"r²SCAN": 0.78, "r²SCAN+rVV10": 0.87, "PBEsol": 1.08, "RPBE": 0.78}}, "agreement": "r²SCAN, r²SCAN+rVV10, PBEsol and RPBE put the static binding energy from 0.76 to 1.06 eV, a spread of 39% of r²SCAN's value.", "log₁₀ of the vacancies per host atom that would trap half of the guests": {"100 °C": {"r²SCAN": -11.3, "r²SCAN+rVV10": -12.5, "PBEsol": -15.3, "RPBE": -11.3}, "400 °C": {"r²SCAN": -6.7, "r²SCAN+rVV10": -7.3, "PBEsol": -8.9, "RPBE": -6.7}, "800 °C": {"r²SCAN": -4.5, "r²SCAN+rVV10": -4.9, "PBEsol": -5.9, "RPBE": -4.5}}, "log₁₀ of the solubility in this form, with vacancies in equilibrium": {"under O₂": {"100 °C": {"r²SCAN": -16.9, "r²SCAN+rVV10": -17.2, "PBEsol": -20.1, "RPBE": -20.2}, "400 °C": {"r²SCAN": -11.0, "r²SCAN+rVV10": -11.2, "PBEsol": -12.8, "RPBE": -12.8}, "800 °C": {"r²SCAN": -8.2, "r²SCAN+rVV10": -8.3, "PBEsol": -9.3, "RPBE": -9.3}}, "under H₂O and H₂": {"100 °C": {"r²SCAN": -45.2, "r²SCAN+rVV10": -45.5, "PBEsol": -50.5, "RPBE": -47.0}, "400 °C": {"r²SCAN": -25.5, "r²SCAN+rVV10": -25.7, "PBEsol": -28.5, "RPBE": -26.5}, "800 °C": {"r²SCAN": -16.2, "r²SCAN+rVV10": -16.4, "PBEsol": -18.1, "RPBE": -16.9}}}, "in r²SCAN": {"form": "The guest lies 1.21 Å from the nearest site, which is one of Pd. Site with no atom of its own within 0.7 Å: Pd (1.2 Å from the guest).", "guest's nearest atoms' distances, Å": {"Pd": [1.98, 1.98, 1.98]}, "guest's Bader charge, e": -0.71, "guest's Bader volume, Å³": 9.9, "quanta of the guest's vibrations, meV": [46, 51, 51], "relaxation volume, Å³": 0.8, "strain energy of the fixed cell, eV": 0.0, "atoms around the guest (x y z from it, Å)": "Pd -1.29 1.29 0.77; Pd 0.77 1.29 -1.29; Pd -1.29 -0.77 -1.29; Pd -1.26 -2.66 0.70; Pd 2.66 1.26 0.70; Pd 0.70 -2.66 -1.26; Pd 2.66 -0.70 -1.26; Pd 0.70 1.26 2.66; Pd -1.26 -0.70 2.66; Pd 0.71 3.23 0.71; Pd -3.23 -0.71 0.71; Pd 0.71 -0.71 -3.23"}}}, "run_times": ["a perfect crystal, relaxed in r²SCAN in VASP, 3 runs (1 atoms): 55 to 82 s each on 32 vCPUs (AMD EPYC).", "a perfect crystal, relaxed in PBEsol in VASP, 2 runs (1 atoms): 44 to 87 s each on 32 vCPUs (AMD EPYC).", "a perfect crystal, relaxed in RPBE in VASP, 2 runs (1 atoms): 51 to 67 s each on 32 vCPUs (AMD EPYC).", "a perfect crystal, relaxed in r²SCAN+rVV10 in VASP, 2 runs (1 atoms): 38 to 64 s each on 32 vCPUs (AMD EPYC).", "a reference gas, relaxed in r²SCAN in VASP, with its vibrations, 3 runs (2 to 3 atoms): 197 to 478 s each on 16 vCPUs (AMD EPYC).", "a reference gas, relaxed in PBEsol in VASP, with its vibrations, 3 runs (2 to 3 atoms): 195 to 297 s each on 16 vCPUs (AMD EPYC, Intel Xeon).", "a reference gas, relaxed in RPBE in VASP, with its vibrations, 3 runs (2 to 3 atoms): 90 to 297 s each on 16 vCPUs (AMD EPYC, Intel Xeon).", "a reference gas, relaxed in r²SCAN+rVV10 in VASP, with its vibrations, 3 runs (2 to 3 atoms): 550 to 1,077 s each on 16 vCPUs (AMD EPYC).", "single points in r²SCAN and r²SCAN+rVV10 in VASP, with Bader charges by critic2, and r²SCAN's levels on the fine mesh, 5 runs (107 to 109 atoms): 2,719 to 5,956 s each on 32 vCPUs (AMD EPYC, Intel Xeon).", "a PBEsol single point in VASP, on the coarse mesh, 5 runs (107 to 109 atoms): 579 to 1,252 s each on 16 vCPUs (AMD EPYC, Intel Xeon).", "a RPBE single point in VASP, on the coarse mesh, 5 runs (107 to 109 atoms): 672 to 1,394 s each on 16 vCPUs (AMD EPYC, Intel Xeon).", "a search for forms and paths with the learned potential PET-OMat-S 1.0, which only proposes structures (109 atoms): 395 s on 8 vCPUs (Intel Xeon).", "a search for forms and paths with the learned potential PET-MAD-S 1.6, which only proposes structures (109 atoms): 538 s on 8 vCPUs (AMD EPYC).", "the choice of the next runs, with any further paths from the learned potential PET-OMat-S 1.0, 3 runs: 2 s each on 4 vCPUs (AMD EPYC).", "a r²SCAN single point in VASP, to screen a proposed structure, 7 runs (108 to 109 atoms): 816 to 1,879 s each on 16 vCPUs (AMD EPYC, Intel Xeon).", "a r²SCAN relaxation in VASP, with the guest's force constants, 2 runs (108 to 109 atoms): 2,166 to 3,343 s each on 32 vCPUs (AMD EPYC).", "a r²SCAN search for a saddle in VASP, with the guest's force constants and a descent to its ends (109 atoms): 4,248 s on 32 vCPUs (Intel Xeon).", "PBEsol single points in VASP, with and without spin, 3 runs (108 to 109 atoms): 2,510 to 3,122 s each on 16 vCPUs (AMD EPYC, Intel Xeon).", "a search for single sites' forms with the learned potential PET-MAD-S 1.6, which only proposes structures (107 atoms): 170 s on 4 vCPUs (AMD EPYC).", "a search for single sites' forms with the learned potential PET-OMat-S 1.0, which only proposes structures (107 atoms): 77 s on 4 vCPUs (AMD EPYC).", "a r²SCAN relaxation in VASP (107 atoms): 1,907 s on 32 vCPUs (AMD EPYC).", "a search for the guest's forms at a vacancy with the learned potential PET-OMat-S 1.0, which only proposes structures (108 atoms): 142 s on 8 vCPUs (AMD EPYC).", "a search for the guest's forms at a vacancy with the learned potential PET-MAD-S 1.6, which only proposes structures (108 atoms): 245 s on 8 vCPUs (AMD EPYC)."]}